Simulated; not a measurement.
{"material": "P4₂/nmc HgI₂(001) on Pbca HfO₂(001)", "family": "junctions of semiconductors and insulators", "design": {"substrate": "HfO2 Pbca", "film": "HgI2", "fit": 1}, "method": "One abrupt interface between two stoichiometric slabs in vacuum, at 0 K, with the film strained to the substrate. Indices are on the axes of each space group's standard setting. Each crystal was relaxed beforehand in r²SCAN+rVV10 in VASP. The learned potential PET-MAD ranked its faces and endings, and with D3 chose the arrangement, and but for magnetic metals and some other magnets set the film's thinning and inner displacements and each slab's far face, which DFT holds as they are. r²SCAN+rVV10 in our DFT code (PAW, 480 eV, dipole correction) relaxed up to 6 Å on each side of the interface, and the same atoms of each slab alone, for up to three pairs of endings. The values are those of the pair with the highest work of separation less the cost of its two cuts, which is the potential's less what the bare slabs gain in DFT. A further search with PET-MAD and D3 then tried the film's other turns and mirror images, with the endings that had ranked first. The best placing of each was relaxed in the same way. They're ranked against single points of the first search's leading pair on that build, whose relaxed bare substrate they use where they share it. Another orientation is ranked by its joined cell's energy, as far as that holds with and without the change in the bare film's. A lead of under 0.05 J/m² counts as a tie, or under 0.2 where a cell has rearranged. Band edges are those of the unstrained bulk crystals in HSE06, plus any spin–orbit shift, lined up by the atoms' potentials in each slab's middle, and followed to the interface along any field there. The spin–orbit shifts of HfO₂ and HgI₂ are from r²SCAN in VASP.", "check_against_measurements": {"summary": "The valence offsets were compared with published measurements on 103 pairs, whatever face was measured, and the conduction offsets on 40, many of them derived from measured gaps. They were 0.91 and 0.93 eV off (root mean square). Half of the valence offsets were within 0.38 eV, but 19 missed by over 1 eV, and the worst by 3.9 eV. Sorted afterwards, those with a face that is said to be made neutral by a partly filled plane, or with a warning of a field, did no better than predicting no change, and those with a gap of over 6 eV were about 1.2 eV off. The work and the dipole are unchecked. About a fifth of the library was added after this comparison: most of its magnets, ordered alloys and semimetals, every crystal of over 24 atoms, and those with Pr, Nd or a noble gas.", "properties": {"valence offset": {"bar": "missed, with a mean error in a change of 0.92 eV, against a bar of 0.35 and 1.76 for predicting no change", "least_change_taken_as_resolved": "0.95 eV"}, "conduction offset": {"bar": "missed, with a mean error in a change of 0.70 eV, against a bar of 0.35 and 1.42 for predicting no change", "least_change_taken_as_resolved": "0.95 eV"}}}, "warnings": ["Nothing tests how far the two crystals would react in time, or whether this interface could be grown. Other faces, endings or oxygen contents can give very different values."], "caution": "Some of these results are doubtful; see the notes after them.", "substrate": {"formula": "HfO2", "space_group": "Pbca", "lattice_lengths_A": [5.037, 9.968, 5.214], "face": "(001)", "cells_in_the_ending": 1, "outer_planes_before_relaxing": "O₂, O₂ at 0.6 Å, Hf₂ at 1.1 Å, Hf₂ at 1.4 Å (the cut goes through a plane of O₄, and leaves it partly filled, with O₂)", "on_the_relaxed_bare_face": "each element's outermost atom lies at a depth of 0.0 Å for O and 1.0 Å for Hf", "hse06_gap_eV": 5.99, "r2scan_rvv10_gap_without_spin_orbit_coupling_eV": 4.87, "spin_orbit_coupling_included": true, "bare_ionisation_energy_eV": 9.17, "bare_electron_affinity_eV": 3.18}, "film": {"formula": "HgI2", "space_group": "P4_2/nmc", "lattice_lengths_A": [4.403, 4.403, 12.571], "face": "(001)", "cells_in_the_ending": 1, "outer_planes_before_relaxing": "I, Hg at 1.8 Å", "on_the_relaxed_bare_face": "each element's outermost atom lies at a depth of 0.0 Å for I and 1.7 Å for Hg", "note": "The lattice lengths are the unstrained crystal's, and the bare levels the strained film's.", "hse06_gap_eV": 1.77, "r2scan_rvv10_gap_without_spin_orbit_coupling_eV": 1.47, "spin_orbit_coupling_included": true, "bare_ionisation_energy_eV": 6.24, "bare_electron_affinity_eV": 4.47}, "fit": "5 cells of HgI₂(001) on 2 of HfO₂(001), with [1-20] along [010], in 100.4 Å² and 228 atoms; the film is strained by +2.3% and +1.2% in the plane and −2.4% along its normal", "values": {"valence_offset_eV": 2.0, "conduction_offset_eV": -2.22, "work_of_separation_J_per_m2": 0.35, "shortest_distance_across_A": 2.83, "interface_dipole_eV": -0.93, "alignment": "straddling (type I), with the lower conduction edge in HgI₂ and the higher valence edge in HgI₂"}, "standard_errors": {}, "definitions": {"valence_offset_eV": "The film's valence edge less the substrate's.", "conduction_offset_eV": "The film's conduction edge less the substrate's.", "work_of_separation_J_per_m2": "The energy to part the interface into two relaxed slabs, with the film still strained.", "shortest_distance_across_A": "The shortest distance between an atom of the substrate and one of the film.", "interface_dipole_eV": "How far joining raises the film's levels against the substrate's, from where a common vacuum level puts them."}, "search": ["the learned potential PET-MAD, with D3's dispersion, relaxed 32 placings in its first search and 32 more in its further one, and has a work of separation of 0.30 J/m² for the reported placing", "HfO₂ ends, before relaxing and in one cell of its face, in O₂, O₂ at 0.6 Å, Hf₂ at 1.1 Å, Hf₂ at 1.4 Å (the cut goes through a plane of O₄, and leaves it partly filled, with O₂)", "HgI₂ ends, before relaxing and in one cell of its face, in I, Hg at 1.8 Å"], "other_endings": ["in the same functional, on the earlier build, with the film's [2-10] along the substrate's [010], which ranks 0.07 J/m² behind: valence offset +2.17 eV, conduction offset −2.05 eV, dipole −0.78 eV and work of separation 0.27 J/m², with I–O nearest across (its joined cell's furthest atom, of I, moved 0.77 Å)"], "bonding": "shortest distance across 2.83 Å (I–O, the film's atom first); contacts within 1.17 times their covalent radii and 0.7 Å of both atoms' shortest: I–Hf 6.0 per nm² at 3.22–3.59 Å", "structure": {"cell_A": [[0.0, 9.968, 0.0], [-10.074, 0.0, 0.0], [0.0, 0.0, 56.0]], "symbols": "O O O O Hf Hf Hf Hf O O O O O O O O Hf Hf Hf Hf O O O O O O O O Hf Hf Hf Hf O O O O O O O O Hf Hf Hf Hf O O O O O O O O Hf Hf Hf Hf O O O O O O O O Hf Hf Hf Hf O O O O O O O O Hf Hf Hf Hf O O O O O O O O Hf Hf Hf Hf O O O O O O O O Hf Hf Hf Hf O O O O O O O O Hf Hf Hf Hf O O O O O O O O Hf Hf Hf Hf O O O O O O O O Hf Hf Hf Hf O O O O O O O O Hf Hf Hf Hf O O O O O O O O Hf Hf Hf Hf O O O O I Hg I I Hg I I Hg I I Hg I I Hg I I Hg I I Hg I I Hg I I Hg I I Hg I I Hg I I Hg I I Hg I I Hg I I Hg I I Hg I I Hg I I Hg I I Hg I I Hg I", "substrate_atoms": 168, "positions_from_the_learned_potential_A": [[-2.42, 4.96, 7.24], [-0.1, 9.94, 7.24], [-2.82, 7.79, 7.5], [-4.73, 2.81, 7.51], [-1.25, 3.78, 8.27], [-1.27, 8.76, 8.27], [-3.48, 6.2, 8.44], [-4.07, 1.21, 8.44], [-2.14, 2.09, 8.85], [-0.37, 7.07, 8.85], [-2.44, 4.78, 9.75], [-5.11, 9.77, 9.75], [-9.98, 4.8, 9.57], [-2.61, 9.78, 9.57], [-4.61, 2.19, 10.21], [-2.94, 7.17, 10.2], [-1.17, 6.12, 10.72], [-1.35, 1.14, 10.72], [-3.74, 3.84, 11.1], [-3.81, 8.82, 11.1], [-0.59, 7.86, 11.6], [-1.93, 2.87, 11.6], [-4.99, 5.19, 12.15], [-2.56, 0.21, 12.15], [-2.47, 5.25, 12.32], [-0.05, 0.27, 12.32], [-3.18, 7.89, 12.9], [-4.37, 2.9, 12.9], [-1.23, 3.84, 13.36], [-1.29, 8.82, 13.36], [-3.81, 6.13, 13.73], [-3.75, 1.15, 13.73], [-1.86, 2.08, 14.19], [-0.66, 7.07, 14.19], [-2.53, 4.75, 14.79], [-5.02, 9.73, 14.79], [-0.01, 4.75, 14.91], [-2.51, 9.73, 14.91], [-4.37, 2.08, 15.5], [-3.18, 7.07, 15.5], [-1.29, 6.13, 15.97], [-1.23, 1.15, 15.97], [-3.75, 3.84, 16.33], [-3.81, 8.82, 16.33], [-0.66, 7.89, 16.79], [-1.86, 2.9, 16.79], [-5.02, 5.22, 17.39], [-2.53, 0.23, 17.39], [-2.51, 5.22, 17.51], [-0.01, 0.23, 17.51], [-3.18, 7.89, 18.11], [-4.37, 2.9, 18.11], [-1.23, 3.84, 18.57], [-1.29, 8.82, 18.57], [-3.81, 6.13, 18.94], [-3.75, 1.15, 18.94], [-1.86, 2.08, 19.4], [-0.66, 7.07, 19.4], [-2.57, 4.72, 19.98], [-4.99, 9.7, 19.98], [-0.04, 4.77, 20.15], [-2.48, 9.76, 20.16], [-4.44, 2.11, 20.7], [-3.12, 7.09, 20.71], [-1.3, 6.11, 21.19], [-1.22, 1.15, 21.2], [-3.87, 3.84, 21.59], [-3.72, 8.83, 21.57], [-0.43, 7.76, 22.1], [-2.08, 2.8, 22.08], [-5.11, 5.19, 22.73], [-2.46, 0.19, 22.72], [-2.59, 5.18, 22.56], [-10.01, 0.19, 22.57], [-2.93, 7.87, 23.44], [-4.66, 2.88, 23.41], [-1.51, 3.77, 23.85], [-1.02, 8.78, 23.82], [-3.8, 6.18, 24.05], [-3.79, 1.21, 24.03], [-2.23, 2.19, 24.76], [-0.32, 7.19, 24.79], [-2.55, 5.03, 25.05], [-5.0, 0.06, 25.05], [-7.45, 4.96, 7.24], [-5.14, 9.94, 7.24], [-7.86, 7.79, 7.5], [-9.77, 2.81, 7.51], [-6.29, 3.78, 8.27], [-6.31, 8.76, 8.27], [-8.52, 6.2, 8.44], [-9.11, 1.21, 8.44], [-7.18, 2.09, 8.85], [-5.41, 7.07, 8.85], [-7.48, 4.78, 9.75], [-0.08, 9.77, 9.75], [-4.94, 4.8, 9.57], [-7.64, 9.78, 9.57], [-9.65, 2.19, 10.21], [-7.98, 7.17, 10.2], [-6.2, 6.12, 10.72], [-6.39, 1.14, 10.72], [-8.78, 3.84, 11.1], [-8.85, 8.82, 11.1], [-5.63, 7.86, 11.6], [-6.97, 2.87, 11.6], [-10.03, 5.19, 12.15], [-7.6, 0.21, 12.15], [-7.5, 5.25, 12.32], [-5.09, 0.27, 12.32], [-8.22, 7.89, 12.9], [-9.41, 2.9, 12.9], [-6.27, 3.84, 13.36], [-6.33, 8.82, 13.36], [-8.84, 6.13, 13.73], [-8.79, 1.15, 13.73], [-6.89, 2.08, 14.19], [-5.7, 7.07, 14.19], [-7.57, 4.75, 14.79], [-10.06, 9.73, 14.79], [-5.05, 4.75, 14.91], [-7.54, 9.73, 14.91], [-9.41, 2.08, 15.5], [-8.22, 7.07, 15.5], [-6.33, 6.13, 15.97], [-6.27, 1.15, 15.97], [-8.79, 3.84, 16.33], [-8.84, 8.82, 16.33], [-5.7, 7.89, 16.79], [-6.89, 2.9, 16.79], [-10.06, 5.22, 17.39], [-7.57, 0.23, 17.39], [-7.54, 5.22, 17.51], [-5.05, 0.23, 17.51], [-8.22, 7.89, 18.11], [-9.41, 2.9, 18.11], [-6.27, 3.84, 18.57], [-6.33, 8.82, 18.57], [-8.84, 6.13, 18.94], [-8.79, 1.15, 18.94], [-6.89, 2.08, 19.4], [-5.7, 7.07, 19.4], [-7.6, 4.72, 19.98], [-10.03, 9.7, 19.98], [-5.08, 4.77, 20.16], [-7.51, 9.76, 20.16], [-9.47, 2.1, 20.7], [-8.15, 7.09, 20.7], [-6.33, 6.13, 21.2], [-6.27, 1.17, 21.21], [-8.87, 3.83, 21.57], [-8.73, 8.84, 21.58], [-5.5, 7.8, 22.08], [-7.08, 2.83, 22.1], [-0.09, 5.15, 22.71], [-7.5, 0.23, 22.74], [-7.62, 5.19, 22.58], [-4.98, 0.2, 22.56], [-7.97, 7.9, 23.41], [-9.68, 2.85, 23.38], [-6.57, 3.81, 23.92], [-6.05, 8.77, 23.86], [-8.87, 6.22, 23.98], [-8.85, 1.19, 24.09], [-7.29, 2.22, 24.79], [-5.35, 7.18, 24.78], [-7.79, 5.04, 25.08], [-0.04, 0.05, 25.07], [-0.66, 0.17, 48.76], [-2.67, 9.15, 47.04], [-1.67, 7.16, 45.31], [-0.67, 0.17, 42.72], [-9.74, 8.14, 40.98], [-1.68, 7.14, 39.26], [-0.67, 0.17, 36.58], [-2.68, 9.14, 34.86], [-1.68, 7.14, 33.12], [-0.48, 0.22, 30.52], [-9.55, 8.53, 28.55], [-1.54, 6.94, 27.32], [-8.72, 6.15, 48.76], [-0.66, 5.16, 47.04], [-9.73, 3.17, 45.31], [-8.73, 6.15, 42.72], [-7.72, 4.16, 40.98], [-9.74, 3.16, 39.26], [-8.73, 6.15, 36.58], [-0.67, 5.15, 34.86], [-9.74, 3.16, 33.12], [-8.59, 6.08, 30.02], [-7.39, 4.66, 27.98], [-9.74, 3.21, 26.89], [-6.7, 2.16, 48.76], [-8.72, 1.18, 47.04], [-7.71, 9.15, 45.31], [-6.71, 2.16, 42.72], [-5.71, 0.17, 40.98], [-7.72, 9.14, 39.26], [-6.72, 2.16, 36.58], [-8.73, 1.16, 34.86], [-7.72, 9.14, 33.12], [-6.93, 2.36, 30.29], [-5.46, 0.62, 28.89], [-7.37, 9.19, 26.97], [-4.69, 8.14, 48.76], [-6.7, 7.16, 47.04], [-5.7, 5.16, 45.31], [-4.7, 8.14, 42.72], [-3.69, 6.15, 40.98], [-5.71, 5.15, 39.26], [-4.7, 8.15, 36.58], [-6.71, 7.14, 34.86], [-5.71, 5.15, 33.12], [-5.04, 8.17, 30.67], [-3.13, 6.73, 29.46], [-5.01, 4.29, 26.73], [-2.67, 4.16, 48.76], [-4.69, 3.17, 47.04], [-3.69, 1.18, 45.31], [-2.68, 4.16, 42.72], [-1.68, 2.16, 40.98], [-3.69, 1.16, 39.26], [-2.69, 4.16, 36.58], [-4.7, 3.16, 34.86], [-3.69, 1.16, 33.12], [-2.84, 4.1, 30.62], [-1.42, 2.49, 28.88], [-3.13, 0.63, 27.48]], "relaxed_positions_A": [[-2.42, 4.96, 7.24], [-0.1, 9.94, 7.24], [-2.82, 7.79, 7.5], [-4.73, 2.81, 7.51], [-1.25, 3.78, 8.27], [-1.27, 8.76, 8.27], [-3.48, 6.2, 8.44], [-4.07, 1.21, 8.44], [-2.14, 2.09, 8.85], [-0.37, 7.07, 8.85], [-2.44, 4.78, 9.75], [-5.11, 9.77, 9.75], [-9.98, 4.8, 9.57], [-2.61, 9.78, 9.57], [-4.61, 2.19, 10.21], [-2.94, 7.17, 10.2], [-1.17, 6.12, 10.72], [-1.35, 1.14, 10.72], [-3.74, 3.84, 11.1], [-3.81, 8.82, 11.1], [-0.59, 7.86, 11.6], [-1.93, 2.87, 11.6], [-4.99, 5.19, 12.15], [-2.56, 0.21, 12.15], [-2.47, 5.25, 12.32], [-0.05, 0.27, 12.32], [-3.18, 7.89, 12.9], [-4.37, 2.9, 12.9], [-1.23, 3.84, 13.36], [-1.29, 8.82, 13.36], [-3.81, 6.13, 13.73], [-3.75, 1.15, 13.73], [-1.86, 2.08, 14.19], [-0.66, 7.07, 14.19], [-2.53, 4.75, 14.79], [-5.02, 9.73, 14.79], [-0.01, 4.75, 14.91], [-2.51, 9.73, 14.91], [-4.37, 2.08, 15.5], [-3.18, 7.07, 15.5], [-1.29, 6.13, 15.97], [-1.23, 1.15, 15.97], [-3.75, 3.84, 16.33], [-3.81, 8.82, 16.33], [-0.66, 7.89, 16.79], [-1.86, 2.9, 16.79], [-5.02, 5.22, 17.39], [-2.53, 0.23, 17.39], [-2.51, 5.22, 17.51], [-0.01, 0.23, 17.51], [-3.18, 7.89, 18.11], [-4.37, 2.9, 18.11], [-1.23, 3.84, 18.57], [-1.29, 8.82, 18.57], [-3.81, 6.13, 18.94], [-3.75, 1.15, 18.94], [-1.86, 2.08, 19.4], [-0.66, 7.07, 19.4], [-2.57, 4.72, 19.98], [-4.98, 9.7, 19.98], [-0.04, 4.76, 20.15], [-2.47, 9.75, 20.15], [-4.43, 2.1, 20.7], [-3.12, 7.08, 20.71], [-1.3, 6.12, 21.19], [-1.22, 1.15, 21.2], [-3.87, 3.84, 21.58], [-3.72, 8.83, 21.56], [-0.44, 7.77, 22.09], [-2.08, 2.81, 22.07], [-5.12, 5.19, 22.72], [-2.45, 0.19, 22.71], [-2.6, 5.19, 22.56], [-10.01, 0.2, 22.57], [-2.94, 7.88, 23.44], [-4.66, 2.89, 23.4], [-1.51, 3.77, 23.85], [-1.03, 8.78, 23.82], [-3.8, 6.18, 24.04], [-3.79, 1.22, 24.02], [-2.21, 2.18, 24.74], [-0.34, 7.17, 24.76], [-2.56, 5.02, 25.05], [-4.98, 0.05, 25.04], [-7.45, 4.96, 7.24], [-5.14, 9.94, 7.24], [-7.86, 7.79, 7.5], [-9.77, 2.81, 7.51], [-6.29, 3.78, 8.27], [-6.31, 8.76, 8.27], [-8.52, 6.2, 8.44], [-9.11, 1.21, 8.44], [-7.18, 2.09, 8.85], [-5.41, 7.07, 8.85], [-7.48, 4.78, 9.75], [-0.08, 9.77, 9.75], [-4.94, 4.8, 9.57], [-7.64, 9.78, 9.57], [-9.65, 2.19, 10.21], [-7.98, 7.17, 10.2], [-6.2, 6.12, 10.72], [-6.39, 1.14, 10.72], [-8.78, 3.84, 11.1], [-8.85, 8.82, 11.1], [-5.63, 7.86, 11.6], [-6.97, 2.87, 11.6], [-10.03, 5.19, 12.15], [-7.6, 0.21, 12.15], [-7.5, 5.25, 12.32], [-5.09, 0.27, 12.32], [-8.22, 7.89, 12.9], [-9.41, 2.9, 12.9], [-6.27, 3.84, 13.36], [-6.33, 8.82, 13.36], [-8.84, 6.13, 13.73], [-8.79, 1.15, 13.73], [-6.89, 2.08, 14.19], [-5.7, 7.07, 14.19], [-7.57, 4.75, 14.79], [-10.06, 9.73, 14.79], [-5.05, 4.75, 14.91], [-7.54, 9.73, 14.91], [-9.41, 2.08, 15.5], [-8.22, 7.07, 15.5], [-6.33, 6.13, 15.97], [-6.27, 1.15, 15.97], [-8.79, 3.84, 16.33], [-8.84, 8.82, 16.33], [-5.7, 7.89, 16.79], [-6.89, 2.9, 16.79], [-10.06, 5.22, 17.39], [-7.57, 0.23, 17.39], [-7.54, 5.22, 17.51], [-5.05, 0.23, 17.51], [-8.22, 7.89, 18.11], [-9.41, 2.9, 18.11], [-6.27, 3.84, 18.57], [-6.33, 8.82, 18.57], [-8.84, 6.13, 18.94], [-8.79, 1.15, 18.94], [-6.89, 2.08, 19.4], [-5.7, 7.07, 19.4], [-7.61, 4.72, 19.98], [-10.02, 9.7, 19.98], [-5.08, 4.77, 20.15], [-7.5, 9.76, 20.16], [-9.46, 2.1, 20.7], [-8.16, 7.09, 20.71], [-6.33, 6.13, 21.2], [-6.27, 1.17, 21.22], [-8.87, 3.83, 21.57], [-8.73, 8.84, 21.57], [-5.51, 7.8, 22.07], [-7.07, 2.84, 22.09], [-0.08, 5.16, 22.7], [-7.5, 0.23, 22.74], [-7.62, 5.2, 22.59], [-4.98, 0.2, 22.56], [-7.97, 7.91, 23.41], [-9.68, 2.85, 23.38], [-6.57, 3.82, 23.92], [-6.05, 8.77, 23.86], [-8.86, 6.22, 23.98], [-8.85, 1.19, 24.09], [-7.27, 2.21, 24.77], [-5.36, 7.17, 24.76], [-7.8, 5.04, 25.1], [-0.04, 0.03, 25.07], [-0.67, 0.16, 48.75], [-2.68, 9.14, 47.03], [-1.68, 7.15, 45.3], [-0.68, 0.16, 42.71], [-9.75, 8.13, 40.97], [-1.69, 7.13, 39.25], [-0.68, 0.16, 36.57], [-2.69, 9.13, 34.85], [-1.68, 7.13, 33.11], [-0.45, 0.22, 30.51], [-9.59, 8.54, 28.47], [-1.55, 6.92, 27.3], [-8.73, 6.14, 48.75], [-0.67, 5.15, 47.03], [-9.74, 3.16, 45.3], [-8.74, 6.14, 42.71], [-7.73, 4.15, 40.97], [-9.74, 3.15, 39.25], [-8.74, 6.14, 36.57], [-0.68, 5.14, 34.85], [-9.74, 3.15, 33.11], [-8.58, 6.09, 29.95], [-7.41, 4.69, 27.9], [-9.76, 3.2, 26.87], [-6.71, 2.15, 48.75], [-8.73, 1.17, 47.03], [-7.72, 9.14, 45.3], [-6.72, 2.15, 42.71], [-5.72, 0.16, 40.97], [-7.73, 9.13, 39.25], [-6.72, 2.16, 36.57], [-8.74, 1.15, 34.85], [-7.73, 9.13, 33.11], [-6.93, 2.35, 30.26], [-5.45, 0.62, 28.86], [-7.38, 9.18, 26.93], [-4.7, 8.13, 48.75], [-6.71, 7.15, 47.03], [-5.71, 5.15, 45.3], [-4.71, 8.14, 42.71], [-3.7, 6.14, 40.97], [-5.72, 5.14, 39.25], [-4.71, 8.14, 36.57], [-6.72, 7.13, 34.85], [-5.71, 5.14, 33.11], [-5.04, 8.17, 30.66], [-3.13, 6.74, 29.45], [-5.02, 4.26, 26.71], [-2.68, 4.15, 48.75], [-4.7, 3.16, 47.03], [-3.69, 1.17, 45.3], [-2.69, 4.15, 42.71], [-1.69, 2.15, 40.97], [-3.7, 1.15, 39.25], [-2.69, 4.15, 36.57], [-4.71, 3.15, 34.85], [-3.7, 1.15, 33.11], [-2.85, 4.09, 30.6], [-1.43, 2.47, 28.88], [-3.12, 0.6, 27.49]], "largest_force_eV_per_A": 0.041}, "notes_on_the_results": {"warnings": ["HfO₂'s bare levels, and so the dipole, are those of its partly filled plane, and may be far from a real surface's. So may the line-up, where the crystals hardly bond.", "The crystals have begun to react or mix, and the values include that. These atoms have lost at least half of their shortest bonds to their own crystal, and are bonded to the other: 1 I of HgI₂ (from Hg to Hf).", "The comparison with measurements was made on an earlier build than this pair's runs, and wasn't repeated on theirs."]}, "run_times": ["structure search with the learned potential PET-MAD and D3 (228 atoms): 346 s on 16 vCPUs (AMD EPYC).", "r²SCAN+rVV10 potentials and edges of a bulk crystal in our DFT code, 2 runs (6 to 24 atoms): 5 to 12 s each on 16 vCPUs (AMD EPYC, Intel Xeon).", "HSE06 band edges of a bulk crystal in our DFT code (24 atoms): 25 s on 60 vCPUs (AMD EPYC).", "HSE06 band edges of a bulk crystal in our DFT code (6 atoms): 13 s on 16 vCPUs (AMD EPYC).", "r²SCAN+rVV10 relaxation of a slab in our DFT code, 3 runs (60 to 228 atoms): 38 to 776 s each on 16 vCPUs (Intel Xeon).", "r²SCAN+rVV10 single point of a slab in our DFT code, 3 runs (60 to 228 atoms): 78 to 362 s each on 16 vCPUs (AMD EPYC, Intel Xeon).", "structure search with the learned potential PET-MAD and D3 (228 atoms): 512 s on 16 vCPUs (AMD EPYC).", "r²SCAN+rVV10 single point of a slab in our DFT code, 2 runs (228 atoms): 229 to 319 s each on 16 vCPUs (AMD EPYC).", "r²SCAN+rVV10 single point of a slab in our DFT code, 3 runs (60 to 168 atoms): 106 to 198 s each on 8 vCPUs (AMD EPYC, Intel Xeon).", "potentials and band edges of a bulk crystal in our DFT code, in r²SCAN+rVV10, 2 runs (6 to 24 atoms): 11 to 13 s each on 16 vCPUs (Intel Xeon).", "r²SCAN+rVV10 relaxation of a slab in our DFT code (228 atoms): 266 s on 32 vCPUs (AMD EPYC).", "r²SCAN+rVV10 relaxation of a slab in our DFT code (60 atoms): 40 s on 16 vCPUs (Intel Xeon).", "HSE06 band edges of HfO₂, at listed points and over the zone, in our DFT code (24 atoms): 34 s on 16 vCPUs (AMD EPYC).", "HSE06 band edges of HgI₂, at listed points and over the zone, in our DFT code (6 atoms): 14 s on 16 vCPUs (AMD EPYC)."]}